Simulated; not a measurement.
{"formula": "YAg2Ga", "space_group": "P6_3/mmc", "property": "plasma frequency and Fermi velocity", "method": {"name": "r²SCAN", "program": "The DFT code and BoltzTraP2 26.3.1", "known_error": "In our tests on 28 metals, its plasma frequencies missed the measured ones by 13% in the median and were mostly too high, most of all in the magnets Fe and FeSn, at 1.7 and 2.6 times the measured."}, "notes": ["BoltzTraP2 interpolated the bands from 264 irreducible k-points. The sums over the Fermi surface are at 300 K, without spin–orbit coupling. The plasma frequency is Drude's, unscreened. All electrons are taken to have one mean free path λ, which isn't calculated. Correlations that make electrons heavier are left out."], "structure": {"cell": {"a": 4.558, "c": 9.038}, "sites": [["Y", "2c", "1/3", "2/3", 0.25], ["Ag", "4f", "1/3", "2/3", 0.586], ["Ga", "2a", 0, 0, 0]], "relaxed_in": "r²SCAN", "starting_structure": "a guess, made by putting other elements into a known structure and scaling its cell"}, "values": {"plasma_frequency_eV": 4.78, "rms_fermi_velocity_1e5_m_per_s": 5.71, "resistivity_times_mean_free_path_1e-16_ohm_m2": 13.5, "lowest_plasma_frequency_eV": 3.68, "highest_plasma_frequency_eV": 5.24, "resistivity_times_mean_free_path_along_best_axis_1e-16_ohm_m2": 12.1, "resistivity_times_mean_free_path_along_worst_axis_1e-16_ohm_m2": 17.6}, "ground_state": {"method": "r²SCAN", "program": "dft", "energy_above_hull_meV_per_atom": 103, "magnetic_order": "none"}, "notes_on_the_results": {"notes": ["The plasma frequency is 5.24 eV in the ab plane and 3.68 along c, with a root mean square of 4.78. On their own k-mesh, these sums have 0.54 states per eV and atom at the Fermi level.", "The resistivity times λ is 12.1 × 10⁻¹⁶ Ω m² in the ab plane and 17.6 along c, with a harmonic mean of 13.5."]}, "run_times": {"this_property": ["r²SCAN single point with band energies, 2 runs (8 atoms, 405 k-points): 10 s (bands at 42 k-points) and 16 s (bands at 135 k-points) on 4 vCPUs (AMD EPYC).", "r²SCAN single point with band energies, 3 runs (8 atoms, 405 k-points): from 10 s (bands at 264 k-points) to 13 s (bands at 320 k-points) on 16 vCPUs (AMD EPYC), summing to 33 s.", "BoltzTraP2, band interpolation and Boltzmann transport, 3 runs (8 atoms, 6 bands): from 7 s (42 irreducible k-points) to 10 s (264 irreducible k-points) on 4 vCPUs (AMD EPYC), summing to 27 s.", "Together these used 12 vCPU-minutes."]}}